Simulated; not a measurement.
{"property": "ideal biaxial strength", "host": "ZnO", "host_structure": "wurtzite", "load": "biaxial tension in (0 0 0 1)", "series": ["Ideal strengths of wurtzite ZnO", "The ideal strength of wurtzite crystals in biaxial tension in (0 0 0 1)"], "definition": "The crystal is stretched equally along x and y, in (0 0 0 1), as in a strained film. It is free along the normal, and its atoms relax. The stress is the mean of xx and yy. The x axis is along [2 -1 -1 0]. The ideal strength is the first peak of the true stress against the engineering strain, along a path that keeps the cell's periodicity and the symmetry that the load leaves. It is an upper bound for a crystal with no defects, and real ones usually fail far below it.", "method": "r²SCAN, PBEsol and RPBE each relaxed the crystal and followed its own path, in VASP 6.6.1 (a patched build), in a cell of 4 atoms with 3,000 k-points and Gaussian smearing of 0.1 eV. All values are from plane waves to 600 eV and the PAW datasets Zn_GW and O_GW_new. Stresses were corrected for the basis's Pulay stress. An optimiser of ours relaxed whatever the load's symmetry leaves free, until what was left should change the stress by about 1% or 0.02 GPa, though a point, even the peak, can be some 6% high where the crystal is about to give way. The highest point was then nudged, within that symmetry, and relaxed again more tightly. A fall of under 2% or 0.03 GPa isn't counted as a peak. The peak is the highest calculated point, so its strain can be off by half a step, and its stress can be about 2% low. HSE06 is a single point at r²SCAN's peak, on 144 k-points. Its stress is the slope of its energy along that path, with r²SCAN's change to the finer mesh added, so it only estimates its own peak. The runs had no spin. r²SCAN's path was tested near its highest stress, and further back if it was unstable there. The test took the phonons by finite displacements (Phonopy), at the 8 wavevectors of a supercell of 32 atoms with 81 k-points, and long waves in every direction from the elastic constants under that stress. It misses instabilities at other wavevectors, and any that has healed by that strain. Wavevectors are in the conventional cell's reciprocal vectors. Gaps are those on the k-mesh. There is no spin–orbit coupling, zero-point motion or temperature.", "known_errors": "Values of this sort haven't been checked against measurements. In a sample of cases, a finer k-mesh with less smearing moved most peaks by under 1%, but several metals' by up to 7%. Where a curve pauses, the mesh can also decide whether that pause counts as the first peak, and so change the value severalfold. Single points in a second code, our DFT code, on the same structures gave most peak stresses within 2%, and all over 1 GPa within 6%. Where PBEsol's peak was estimated in the same way as HSE06's, as a test, it missed that functional's own by 1% at the median, but by over 10% in a few cases.", "peak_stress_GPa": {"r2SCAN": 10.2, "PBEsol": 10.3, "RPBE": 11.0, "HSE06": 11.4}, "agreement": "The methods span 1.2 GPa, or 11% of their mean size.", "strain_at_the_peak_percent": {"r2SCAN": 6.0, "PBEsol": 6.5, "RPBE": 8.0}, "how_the_path_ends": {"r2SCAN, PBEsol and RPBE": "The stress passes through a smooth peak."}, "earlier_instability": "In r²SCAN no tested phonon or long wave is clearly unstable at a strain of 5.5%, where the stress is 96% of its highest.", "peak_stress_over_modulus_under_this_load_r2SCAN": 0.045, "unstrained_crystal": {"space_group": "P6_3mc (186)", "conventional_cell_to_which_the_indices_refer": {"r2SCAN": {"a_ang": 3.24, "c_ang": 5.217, "gamma": 120.0}, "PBEsol": {"a_ang": 3.231, "c_ang": 5.217, "gamma": 120.0}, "RPBE": {"a_ang": 3.32, "c_ang": 5.356, "gamma": 120.0}}, "modulus_under_this_load_from_the_elastic_constants_r2SCAN_GPa": 227, "the_same_from_a_parabola_through_the_path's_first_three_points_r2SCAN_GPa": 242, "structure_r2SCAN": {"cell_ang": [[3.24, 0.0, 0.0], [-1.62, 2.806, 0.0], [0.0, 0.0, 5.217]], "atoms_ang": ["Zn 0.000 1.871 -0.008", "Zn 1.620 0.935 2.601", "O 0.000 1.871 1.974", "O 1.620 0.935 4.583"]}}, "path_r2SCAN": {"columns": ["strain_percent", "stress_GPa", "energy_meV_per_atom", "volume_change_percent", "strain_along_z_percent", "the_Zn–O_bond_that_stretches_most_ang", "gap_eV"], "rows": ["0.0 | -0.01 | 0.0 | 0.0 | 0.0 | 1.973 | 1.23", "0.8 | 1.83 | 1.2 | 0.8 | -0.8 | 1.979 | 1.24", "2.0 | 4.23 | 6.7 | 1.8 | -2.1 | 1.988 | 1.24", "4.0 | 7.86 | 25.1 | 3.3 | -4.5 | 2.005 | 1.25", "5.0 | 9.33 | 37.9 | 3.7 | -5.9 | 2.013 | 1.26", "5.5 | 9.83 | 45.0 | 3.7 | -6.8 | 2.017 | 1.26", "6.0 | 10.2 | 52.3 | 3.6 | -7.8 | 2.02 | 1.27", "6.5 | 10.0 | 59.7 | 2.9 | -9.2 | 2.021 | 1.3", "7.0 | 2.55 | 61.7 | -3.5 | -15.7 | 2.002 | 1.34", "8.0 | 4.22 | 66.4 | -2.8 | -16.7 | 2.02 | 1.26"]}, "tests_of_stability_r2SCAN": {"columns": ["strain_percent", "lowest_phonon", "stiffness_of_the_softest_long_wave_GPa"], "rows": ["5.5 | 2.48 THz at q = (0, 0, 0.5) | 18.3"]}, "path_PBEsol_strain_percent_and_stress_GPa": "0.0 0.0; 0.8 1.7; 2.0 4.17; 4.0 7.8; 5.0 9.21; 6.0 10.2; 6.5 10.3; 6.8 10.2; 7.0 9.76; 8.0 4.35", "path_RPBE_strain_percent_and_stress_GPa": "0.0 -0.01; 0.8 1.58; 2.0 3.8; 4.0 7.06; 6.0 9.69; 7.6 10.9; 8.0 11.0; 8.2 10.9; 8.5 4.6; 9.0 4.94; 10.0 5.6", "at_the_highest_stress_r2SCAN": {"space_group": "P6_3mc (186)", "stresses_xx_yy_zz_yz_xz_xy_GPa_tension_positive": [10.2, 10.2, 0.0, 0.0, 0.0, 0.0], "bonds_in_the_cell_with_their_lengths_unstrained_and_here_ang": ["6 Zn–O: 1.97 to 2.02", "2 Zn–O: 1.98 to 2.02"], "structure": {"cell_ang": [[3.434, 0.0, 0.0], [-1.717, 2.974, 0.0], [0.0, 0.0, 4.81]], "atoms_ang": ["Zn 0.000 1.983 -0.103", "Zn 1.717 0.991 2.302", "O 0.000 1.983 1.917", "O 1.717 0.991 4.322"]}}, "gaps_there_on_HSE06's_mesh_eV": {"HSE06": 2.5, "r2SCAN": 1.27}, "run_times": ["r²SCAN relaxation of the crystal, in VASP (4 atoms): 609 s on 16 vCPUs (AMD EPYC).", "r²SCAN relaxations along the path, in VASP, 2 runs (4 atoms): 176 to 1,619 s each on 16 vCPUs (AMD EPYC).", "HSE06 single point at the peak, in VASP (4 atoms): 467 s on 32 vCPUs (AMD EPYC).", "r²SCAN single point at the peak, in VASP (4 atoms): 17 s on 16 vCPUs (AMD EPYC).", "r²SCAN phonons and stiffness of the unstrained crystal, in VASP (32 atoms): 4,024 s on 32 vCPUs (AMD EPYC).", "r²SCAN phonons and stiffness of the strained crystal, in VASP (32 atoms): 3,515 s on 32 vCPUs (AMD EPYC).", "PBEsol relaxation of the crystal, in VASP (4 atoms): 155 s on 16 vCPUs (AMD EPYC).", "PBEsol relaxations along the path, in VASP (4 atoms): 566 s on 16 vCPUs (AMD EPYC).", "RPBE relaxation of the crystal, in VASP (4 atoms): 67 s on 16 vCPUs (Intel Xeon).", "RPBE relaxations along the path, in VASP (4 atoms): 534 s on 16 vCPUs (AMD EPYC)."]}